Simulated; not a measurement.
{"series": "Defects between the sites in zinc-blende BN, at the charge +1", "what_changes": "the guest", "about": "These values are gathered from the members' own records, and the series may have further members that aren't given here. A pair of members is compared in the methods that have both. The methods disagree on it if two put it in opposite orders, each by more than any stated margin, and it's otherwise too close to tell if one is within that margin. Signs are counted likewise. A percentage is null where the mean size is within the margin. Agreement between methods doesn't show that they're right.", "quantities": [{"quantity": "the relaxation volume with the Fermi level tied to the conduction band's edge, in Å³", "methods_and_checks": ["Plane-wave PAW DFT, from supercells' stresses, with each method on its own lattice. Against measurements, and as a share of their mean size, HSE06 missed the volumes of 12 dopants in Si, Ge, GaAs and diamond by 20% on average, the pressure shifts of 16 levels in Si, Ge, GaAs and InP by 19%, and the traceless dipoles of 6 defects in Si and diamond by 26%, with every clear sign right. Most of those levels' shifts are largely the band's own. No other host was checked, and so no oxide or nitride."], "members": [{"member": "an interstitial B", "HSE06": 11.5, "DD-r²SCAN": 11.6, "r²SCAN": 11.9}, {"member": "an interstitial H", "HSE06": 4.5, "DD-r²SCAN": 4.6, "r²SCAN": 4.8}, {"member": "an interstitial N", "HSE06": 10.9, "DD-r²SCAN": 11.0, "r²SCAN": 11.1}], "agreement": {"margin": 0.7, "all methods": {"on_each_member's_sign": {"agree": 3, "disagree": 0}, "on_each_pair's_order": {"agree": 2, "disagree": 0, "too_close_to_tell": 1}}, "DD-r²SCAN against HSE06": {"on_each_member's_sign": {"agree": 3, "disagree": 0}, "on_each_pair's_order": {"agree": 2, "disagree": 0, "too_close_to_tell": 1}, "mean_difference": 0.1, "mean_absolute_difference_as_percent_of_the_mean_size": 1.1, "mean_absolute_difference_in_changes_between_members_as_percent_of_their_mean_size": 0.0}, "r²SCAN against HSE06": {"on_each_member's_sign": {"agree": 3, "disagree": 0}, "on_each_pair's_order": {"agree": 2, "disagree": 0, "too_close_to_tell": 1}, "mean_difference": 0.3, "mean_absolute_difference_as_percent_of_the_mean_size": 3.3, "mean_absolute_difference_in_changes_between_members_as_percent_of_their_mean_size": 2.9}}}]}